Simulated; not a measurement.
{"formula": "Ba4Ti2IrO10", "space_group": "Cmce", "property": "effective masses", "method": {"name": "r²SCAN without spin–orbit coupling or phonons, as the bare bands' conductivity masses, averaged over each edge's carriers at 300 K", "program": "The DFT code and BoltzTraP2 26.3.1"}, "notes": ["A carrier's mass is the harmonic mean over directions.", "The distance to the next band is the least at one k-point, among the states within 0.1 eV of the edge.", "The masses are averaged over magnetic domains.", "Spin–orbit coupling on its heavy atoms can change the masses markedly.", "The moments are held in their order, which a real crystal may have lost at 300 K. Another order, even of nearly the same energy, can halve or double a heavy mass.", "Values are capped at 50 mₑ. A heavier mass is only rough, and the interpolation's noise can make it far too light.", "The remaining notes are on the crystal's structure and ground state.", "The magnetic orders were compared without spin–orbit coupling, which is strong on Ir, and can change which is lowest.", "r²SCAN can choose the wrong magnetic order, or give one to a crystal that really has none."], "caution": "Some of these results are doubtful; see the notes after them.", "values": {"electron_mass_mₑ": 25, "electron_masses_by_direction_mₑ": {"along c": 12, "along b": 37, "along a": "over 50"}, "electron_density_of_states_mass_mₑ": 11, "effective_density_of_conduction_states_at_300_K_per_cm3": 8.7e+20, "distance_to_the_next_conduction_band_of_its_spin_eV": 0.0, "hole_mass_mₑ": 50, "hole_masses_by_direction_mₑ": {"along c": 25, "along b": "over 50", "along a": "over 50"}, "hole_density_of_states_mass_mₑ": 12, "effective_density_of_valence_states_at_300_K_per_cm3": 1.1e+21, "distance_to_the_next_valence_band_of_its_spin_eV": 0.0}, "structure": {"cell": {"a": 5.811, "b": 13.402, "c": 13.032}, "sites": [["Ba", "8f", 0, 0.0312, 0.3603], ["Ba", "8f", 0, 0.2368, 0.1059], ["Ti", "8f", 0, 0.1359, 0.8458], ["Ir", "4a", 0, 0, 0], ["O", "8e", 0.25, 0.3807, 0.25], ["O", "8f", 0, 0.0363, 0.1479], ["O", "8f", 0, 0.2307, 0.3471], ["O", "16g", 0.226, 0.1103, 0.9624]], "relaxed_in": "r²SCAN", "starting_structure": "a guess, made by putting other elements into another crystal's structure, and relaxing or resizing it with learned potentials"}, "ground_state": {"method": "r²SCAN", "program": "dft", "energy_above_hull_meV_per_atom": 0, "magnetic_order": "antiferromagnetic"}, "notes_on_the_results": {"notes": ["Electrons: 12.5 mₑ along c, 36.8 along b and 81 along a, with a harmonic mean of 25.1. Their density-of-states mass, with all bands and valleys, is 10.6 mₑ. At the edge's own wavevector, the next band of its spin lies 0.08 eV higher. Among the states within 0.1 eV of the edge, that vertical distance falls to zero.", "Holes: 25.3 mₑ along c, 75 along b and 130 along a, with a harmonic mean of 49.7. Their density-of-states mass, with all bands and valleys, is 12.3 mₑ. At the edge's own wavevector, the next band of its spin lies 0.06 eV lower. Among the states within 0.1 eV of the edge, that vertical distance falls to zero.", "The gap of these bands, 0.35 eV, is well under HSE06's, 1.57, but HSE06 can overstate the gaps of such compounds, so either may be the nearer.", "The real crystal may be a metal, without these band edges.", "The magnetic cell is twice as large as the crystal's primitive cell. That folds the bands, so the next band can be the same one, brought from another wavevector.", "The interpolation failed our checks on a uniform k-mesh of 60 points, so these masses are from one of 144, with any finer points near the band edges.", "The remaining notes are on the crystal's structure and ground state.", "The ground state's band edges weren't searched for again with spin–orbit coupling, so its gap with that may be too wide.", "Without a U, the gap in r²SCAN of a compound with moments on an open d shell can be several times too narrow."], "on_the_method": {"known_error": "We have no test on magnets or on bands as narrow as its electrons' and holes', whose masses depend strongly on the functional, and whose real carriers often hop as small polarons."}}, "run_times": {"this_property": ["r²SCAN single point with band energies, 16 runs (68 atoms, 48 k-points, spin-polarised): from 2.2 min (bands at 1 k-point) to 13 min (bands at 160 k-points) on 16 vCPUs (AMD EPYC), summing to 2.1 h.", "BoltzTraP2, band interpolation and Boltzmann transport, 2 runs (68 atoms, 16 bands): 4 s (92 irreducible k-points) and 5 s (303 irreducible k-points) on 4 vCPUs.", "Together these used 33 vCPU-hours."]}}